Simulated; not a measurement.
{"series": "Reactions with SiH2Cl2 in the gas: exchange of ligands, by its Si–Cl, at a precursor's N(CH3)2", "what_changes": "the precursor, which may be a fragment of one or the product of its earlier exchanges, and may never have been made", "about": "These values are gathered from the members' own records, and the series may have further members that aren't given here. A pair of members is compared in the methods that have both. The methods disagree on it if two put it in opposite orders, each by more than any stated margin, and it's otherwise too close to tell if one is within that margin. Signs are counted likewise. A percentage is null where the mean size is within the margin. Agreement between methods doesn't show that they're right.", "quantities": [{"quantity": "the reaction's enthalpy at 298 K, in kJ/mol", "methods_and_checks": ["Single points in def2-TZVPD in PySCF, on ωB97X-D3(BJ) structures (or in a few cases ωB97X-V's) that the learned potential OrbMol-v2 proposed, with harmonic thermal terms. Each is one reaction of free molecules in the gas, which was listed by rule, and the pair may react faster in another way. Against measurements on small molecules, ωB97M-V missed three of our five marks. Its reaction enthalpies are off by 7 kJ/mol on average (8%) in 27 cases with no transition metal, which passed, and by 20 (24%) in 14 with one, which missed. Its 16 rates of abstraction are off threefold on average, which passed. Its 12 other rates are off twentyfold, and their changes between like cases by 106%, which missed. The worst are its only two of transition metals: Ti(NMe2)4 with NH3 is ten million times too slow, for no known reason, and Fe(CO)4 with H2, which changes spin, 20,000 times too fast. Its 20 activation energies are off by 7 kJ/mol (42%), which missed. In that order CCSD(T), which lacks that Ti case, is off by 6%, 16%, elevenfold, eightfold and 21%. Four more cases have no calculated rate. Nearly all the rates are of silanes and germanes, and none is of Mo, W, Ru, Rh or Ir, nor of an exchange between centres, a silylation, an addition to an oxo or a transfer of O."], "members": [{"member": "Hf(N(CH3)2)3Cp + SiH2Cl2 → Hf(N(CH3)2)2CpCl + SiH2ClN(CH3)2 (Cp is cyclopentadienyl, C5H5)", "note": "Its own record has doubts.", "ωB97M-V": -94.4, "PW6B95-D3(BJ)": -95.1, "PBE0-D3(BJ)": -94.8, "r²SCAN-D4": -93.8}, {"member": "Hf(N(CH3)2)4 + SiH2Cl2 → Hf(N(CH3)2)3Cl + SiH2ClN(CH3)2", "note": "Its own record has doubts.", "ωB97M-V": -96.2, "PW6B95-D3(BJ)": -97.0, "PBE0-D3(BJ)": -95.3, "r²SCAN-D4": -96.9}, {"member": "Mo((CH3)3CN)2(N(CH3)2)2 + SiH2Cl2 → Mo((CH3)3CN)2(N(CH3)2)Cl + SiH2ClN(CH3)2", "note": "Its own record has doubts.", "ωB97M-V": -56.6, "PW6B95-D3(BJ)": -57.9, "PBE0-D3(BJ)": -55.9, "r²SCAN-D4": -56.0}, {"member": "Mo(N(CH3)2)4 + SiH2Cl2 → Mo(N(CH3)2)3Cl + SiH2ClN(CH3)2", "ωB97M-V": -45.4, "PW6B95-D3(BJ)": -46.8, "PBE0-D3(BJ)": -43.3, "r²SCAN-D4": -43.4}, {"member": "Nb((CH3)3CN)(N(CH3)2)3 + SiH2Cl2 → Nb((CH3)3CN)(N(CH3)2)2Cl + SiH2ClN(CH3)2", "note": "Its own record has doubts.", "ωB97M-V": -78.5, "PW6B95-D3(BJ)": -78.2, "PBE0-D3(BJ)": -78.9, "r²SCAN-D4": -78.9}, {"member": "Nb(N(CH3)2)5 + SiH2Cl2 → Nb(N(CH3)2)4Cl + SiH2ClN(CH3)2", "ωB97M-V": -78.6, "PW6B95-D3(BJ)": -75.3, "PBE0-D3(BJ)": -83.1, "r²SCAN-D4": -78.2}, {"member": "Sb(N(CH3)2)3 + SiH2Cl2 → Sb(N(CH3)2)2Cl + SiH2ClN(CH3)2", "note": "Its own record has doubts.", "ωB97M-V": -62.1, "PW6B95-D3(BJ)": -64.3, "PBE0-D3(BJ)": -63.3, "r²SCAN-D4": -63.2}, {"member": "Sc(N(CH3)2)3 + SiH2Cl2 → Sc(N(CH3)2)2Cl + SiH2ClN(CH3)2", "ωB97M-V": -109.1, "PW6B95-D3(BJ)": -107.9, "PBE0-D3(BJ)": -107.4, "r²SCAN-D4": -107.2}, {"member": "Si(CH3)3(N(CH3)2) + SiH2Cl2 → SiCl(CH3)3 + SiH2ClN(CH3)2", "ωB97M-V": -35.4, "PW6B95-D3(BJ)": -36.5, "PBE0-D3(BJ)": -36.9, "r²SCAN-D4": -36.3}, {"member": "SiH(N(CH3)2)3 + SiH2Cl2 → SiHCl(N(CH3)2)2 + SiH2ClN(CH3)2", "note": "Its own record has doubts.", "ωB97M-V": -20.7, "PW6B95-D3(BJ)": -23.7, "PBE0-D3(BJ)": -22.8, "r²SCAN-D4": -21.9}, {"member": "SiH3N(CH3)2 + SiH2Cl2 → SiH3Cl + SiH2ClN(CH3)2", "ωB97M-V": -19.9, "PW6B95-D3(BJ)": -19.7, "PBE0-D3(BJ)": -19.9, "r²SCAN-D4": -19.6}, {"member": "Sn(N(CH3)2)4 + SiH2Cl2 → Sn(N(CH3)2)3Cl + SiH2ClN(CH3)2", "note": "Its own record has doubts.", "ωB97M-V": -77.1, "PW6B95-D3(BJ)": -78.8, "PBE0-D3(BJ)": -79.7, "r²SCAN-D4": -80.5}, {"member": "Ta((CH3)3CN)(N(CH3)2)3 + SiH2Cl2 → Ta((CH3)3CN)(N(CH3)2)2Cl + SiH2ClN(CH3)2", "note": "Its own record has doubts.", "ωB97M-V": -71.4, "PW6B95-D3(BJ)": -71.5, "PBE0-D3(BJ)": -72.7, "r²SCAN-D4": -73.2}, {"member": "Ta(N(CH3)2)5 + SiH2Cl2 → Ta(N(CH3)2)4Cl + SiH2ClN(CH3)2", "note": "Its own record has doubts.", "ωB97M-V": -73.9, "PW6B95-D3(BJ)": -71.9, "PBE0-D3(BJ)": -79.2, "r²SCAN-D4": -75.3}, {"member": "Ti(N(CH3)2)2Cl2 + SiH2Cl2 → Ti(N(CH3)2)Cl3 + SiH2ClN(CH3)2", "note": "Its own record has doubts.", "ωB97M-V": -27.7, "PW6B95-D3(BJ)": -28.7, "PBE0-D3(BJ)": -27.5, "r²SCAN-D4": -28.4}, {"member": "Ti(N(CH3)2)3Cp + SiH2Cl2 → Ti(N(CH3)2)2CpCl + SiH2ClN(CH3)2 (Cp is cyclopentadienyl, C5H5)", "ωB97M-V": -85.9, "PW6B95-D3(BJ)": -86.7, "PBE0-D3(BJ)": -85.9, "r²SCAN-D4": -83.8}, {"member": "Ti(N(CH3)2)4 + SiH2Cl2 → Ti(N(CH3)2)3Cl + SiH2ClN(CH3)2", "note": "Its own record has doubts.", "ωB97M-V": -87.4, "PW6B95-D3(BJ)": -88.6, "PBE0-D3(BJ)": -86.3, "r²SCAN-D4": -88.2}, {"member": "V(N(CH3)2)4 + SiH2Cl2 → V(N(CH3)2)3Cl + SiH2ClN(CH3)2", "note": "Its own record has doubts.", "ωB97M-V": -58.7, "PW6B95-D3(BJ)": -60.6, "PBE0-D3(BJ)": -58.7, "r²SCAN-D4": -58.5}, {"member": "W((CH3)3CN)2(N(CH3)2)2 + SiH2Cl2 → W((CH3)3CN)2(N(CH3)2)Cl + SiH2ClN(CH3)2", "note": "Its own record has doubts.", "ωB97M-V": -46.2, "PW6B95-D3(BJ)": -48.6, "PBE0-D3(BJ)": -47.2, "r²SCAN-D4": -47.7}, {"member": "Zr(N(CH3)2)4 + SiH2Cl2 → Zr(N(CH3)2)3Cl + SiH2ClN(CH3)2", "note": "Its own record has doubts.", "ωB97M-V": -100.1, "PW6B95-D3(BJ)": -100.7, "PBE0-D3(BJ)": -98.2, "r²SCAN-D4": -99.7}], "agreement": {"margin": 4.0, "all methods": {"on_each_member's_sign": {"agree": 20, "disagree": 0}, "on_each_pair's_order": {"agree": 171, "disagree": 0, "too_close_to_tell": 19}}, "PW6B95-D3(BJ) against ωB97M-V": {"on_each_member's_sign": {"agree": 20, "disagree": 0}, "on_each_pair's_order": {"agree": 176, "disagree": 0, "too_close_to_tell": 14}, "mean_difference": -0.66, "mean_absolute_difference_as_percent_of_the_mean_size": 2.1, "mean_absolute_difference_in_changes_between_members_as_percent_of_their_mean_size": 5.3}, "PBE0-D3(BJ) against ωB97M-V": {"on_each_member's_sign": {"agree": 20, "disagree": 0}, "on_each_pair's_order": {"agree": 173, "disagree": 0, "too_close_to_tell": 17}, "mean_difference": -0.585, "mean_absolute_difference_as_percent_of_the_mean_size": 2.2, "mean_absolute_difference_in_changes_between_members_as_percent_of_their_mean_size": 7.0}, "r²SCAN-D4 against ωB97M-V": {"on_each_member's_sign": {"agree": 20, "disagree": 0}, "on_each_pair's_order": {"agree": 175, "disagree": 0, "too_close_to_tell": 15}, "mean_difference": -0.27, "mean_absolute_difference_as_percent_of_the_mean_size": 1.7, "mean_absolute_difference_in_changes_between_members_as_percent_of_their_mean_size": 5.0}}}, {"quantity": "the enthalpy of the fastest path's highest saddle over the free reactants at 298 K, in kJ/mol", "methods_and_checks": ["Single points in def2-TZVPD in PySCF, on ωB97X-D3(BJ) structures (or in a few cases ωB97X-V's) that the learned potential OrbMol-v2 proposed, with harmonic thermal terms. Each is one reaction of free molecules in the gas, which was listed by rule, and the pair may react faster in another way. Against measurements on small molecules, ωB97M-V missed three of our five marks. Its reaction enthalpies are off by 7 kJ/mol on average (8%) in 27 cases with no transition metal, which passed, and by 20 (24%) in 14 with one, which missed. Its 16 rates of abstraction are off threefold on average, which passed. Its 12 other rates are off twentyfold, and their changes between like cases by 106%, which missed. The worst are its only two of transition metals: Ti(NMe2)4 with NH3 is ten million times too slow, for no known reason, and Fe(CO)4 with H2, which changes spin, 20,000 times too fast. Its 20 activation energies are off by 7 kJ/mol (42%), which missed. In that order CCSD(T), which lacks that Ti case, is off by 6%, 16%, elevenfold, eightfold and 21%. Four more cases have no calculated rate. Nearly all the rates are of silanes and germanes, and none is of Mo, W, Ru, Rh or Ir, nor of an exchange between centres, a silylation, an addition to an oxo or a transfer of O."], "members": [{"member": "Hf(N(CH3)2)3Cp + SiH2Cl2 → Hf(N(CH3)2)2CpCl + SiH2ClN(CH3)2 (Cp is cyclopentadienyl, C5H5)", "note": "Its own record has doubts.", "ωB97M-V": -4.4, "PW6B95-D3(BJ)": -15.9, "PBE0-D3(BJ)": -1.6, "r²SCAN-D4": 6.3}, {"member": "Hf(N(CH3)2)4 + SiH2Cl2 → Hf(N(CH3)2)3Cl + SiH2ClN(CH3)2", "note": "Its own record has doubts.", "ωB97M-V": -51.4, "PW6B95-D3(BJ)": -52.8, "PBE0-D3(BJ)": -48.4, "r²SCAN-D4": -45.2}, {"member": "Mo((CH3)3CN)2(N(CH3)2)2 + SiH2Cl2 → Mo((CH3)3CN)2(N(CH3)2)Cl + SiH2ClN(CH3)2", "note": "Its own record has doubts.", "ωB97M-V": -7.0, "PW6B95-D3(BJ)": -14.3, "PBE0-D3(BJ)": -3.7, "r²SCAN-D4": 3.3}, {"member": "Mo(N(CH3)2)4 + SiH2Cl2 → Mo(N(CH3)2)3Cl + SiH2ClN(CH3)2", "ωB97M-V": 18.5, "PW6B95-D3(BJ)": 14.7, "PBE0-D3(BJ)": 26.2, "r²SCAN-D4": 26.9}, {"member": "Nb((CH3)3CN)(N(CH3)2)3 + SiH2Cl2 → Nb((CH3)3CN)(N(CH3)2)2Cl + SiH2ClN(CH3)2", "note": "Its own record has doubts.", "ωB97M-V": -6.4, "PW6B95-D3(BJ)": -8.6, "PBE0-D3(BJ)": -2.4, "r²SCAN-D4": 1.5}, {"member": "Nb(N(CH3)2)5 + SiH2Cl2 → Nb(N(CH3)2)4Cl + SiH2ClN(CH3)2", "ωB97M-V": 13.4, "PW6B95-D3(BJ)": 8.3, "PBE0-D3(BJ)": 12.6, "r²SCAN-D4": 21.4}, {"member": "Sb(N(CH3)2)3 + SiH2Cl2 → Sb(N(CH3)2)2Cl + SiH2ClN(CH3)2", "note": "Its own record has doubts.", "ωB97M-V": 6.0, "PW6B95-D3(BJ)": -0.3, "PBE0-D3(BJ)": 3.5, "r²SCAN-D4": 7.2}, {"member": "Si(CH3)3(N(CH3)2) + SiH2Cl2 → SiCl(CH3)3 + SiH2ClN(CH3)2", "ωB97M-V": 73.7, "PW6B95-D3(BJ)": 70.1, "PBE0-D3(BJ)": 72.4, "r²SCAN-D4": 78.0}, {"member": "SiH(N(CH3)2)3 + SiH2Cl2 → SiHCl(N(CH3)2)2 + SiH2ClN(CH3)2", "note": "Its own record has doubts.", "ωB97M-V": 36.5, "PW6B95-D3(BJ)": 33.4, "PBE0-D3(BJ)": 34.5, "r²SCAN-D4": 40.8}, {"member": "SiH3N(CH3)2 + SiH2Cl2 → SiH3Cl + SiH2ClN(CH3)2", "ωB97M-V": 33.8, "PW6B95-D3(BJ)": 32.8, "PBE0-D3(BJ)": 29.7, "r²SCAN-D4": 35.6}, {"member": "Sn(N(CH3)2)4 + SiH2Cl2 → Sn(N(CH3)2)3Cl + SiH2ClN(CH3)2", "note": "Its own record has doubts.", "ωB97M-V": -10.0, "PW6B95-D3(BJ)": -12.3, "PBE0-D3(BJ)": -11.2, "r²SCAN-D4": -9.0}, {"member": "Ta((CH3)3CN)(N(CH3)2)3 + SiH2Cl2 → Ta((CH3)3CN)(N(CH3)2)2Cl + SiH2ClN(CH3)2", "note": "Its own record has doubts.", "ωB97M-V": -8.5, "PW6B95-D3(BJ)": -12.5, "PBE0-D3(BJ)": -9.4, "r²SCAN-D4": -4.5}, {"member": "Ta(N(CH3)2)5 + SiH2Cl2 → Ta(N(CH3)2)4Cl + SiH2ClN(CH3)2", "note": "Its own record has doubts.", "ωB97M-V": 3.6, "PW6B95-D3(BJ)": 1.0, "PBE0-D3(BJ)": 10.7, "r²SCAN-D4": 14.6}, {"member": "Ti(N(CH3)2)2Cl2 + SiH2Cl2 → Ti(N(CH3)2)Cl3 + SiH2ClN(CH3)2", "note": "Its own record has doubts.", "ωB97M-V": 12.5, "PW6B95-D3(BJ)": 7.9, "PBE0-D3(BJ)": 11.3, "r²SCAN-D4": 20.0}, {"member": "Ti(N(CH3)2)3Cp + SiH2Cl2 → Ti(N(CH3)2)2CpCl + SiH2ClN(CH3)2 (Cp is cyclopentadienyl, C5H5)", "ωB97M-V": 19.4, "PW6B95-D3(BJ)": 10.4, "PBE0-D3(BJ)": 19.0, "r²SCAN-D4": 26.3}, {"member": "Ti(N(CH3)2)4 + SiH2Cl2 → Ti(N(CH3)2)3Cl + SiH2ClN(CH3)2", "note": "Its own record has doubts.", "ωB97M-V": -4.7, "PW6B95-D3(BJ)": -10.8, "PBE0-D3(BJ)": -3.8, "r²SCAN-D4": 3.4}, {"member": "V(N(CH3)2)4 + SiH2Cl2 → V(N(CH3)2)3Cl + SiH2ClN(CH3)2", "note": "Its own record has doubts.", "ωB97M-V": 19.2, "PW6B95-D3(BJ)": 12.4, "PBE0-D3(BJ)": 20.7, "r²SCAN-D4": 25.3}, {"member": "W((CH3)3CN)2(N(CH3)2)2 + SiH2Cl2 → W((CH3)3CN)2(N(CH3)2)Cl + SiH2ClN(CH3)2", "note": "Its own record has doubts.", "ωB97M-V": 0.6, "PW6B95-D3(BJ)": -7.8, "PBE0-D3(BJ)": 3.1, "r²SCAN-D4": 8.8}, {"member": "Zr(N(CH3)2)4 + SiH2Cl2 → Zr(N(CH3)2)3Cl + SiH2ClN(CH3)2", "note": "Its own record has doubts.", "ωB97M-V": -45.4, "PW6B95-D3(BJ)": -51.2, "PBE0-D3(BJ)": -42.8, "r²SCAN-D4": -35.8}], "agreement": {"margin": 4.0, "all methods": {"on_each_member's_sign": {"agree": 12, "disagree": 2, "too_close_to_tell": 5}, "on_each_pair's_order": {"agree": 135, "disagree": 1, "too_close_to_tell": 35}}, "PW6B95-D3(BJ) against ωB97M-V": {"on_each_member's_sign": {"agree": 16, "disagree": 0, "too_close_to_tell": 3}, "on_each_pair's_order": {"agree": 144, "disagree": 0, "too_close_to_tell": 27}, "mean_difference": -4.99, "mean_absolute_difference_as_percent_of_the_mean_size": 25.3, "mean_absolute_difference_in_changes_between_members_as_percent_of_their_mean_size": 10.7}, "PBE0-D3(BJ) against ωB97M-V": {"on_each_member's_sign": {"agree": 12, "disagree": 0, "too_close_to_tell": 7}, "on_each_pair's_order": {"agree": 148, "disagree": 0, "too_close_to_tell": 23}, "mean_difference": 1.11, "mean_absolute_difference_as_percent_of_the_mean_size": 13.3, "mean_absolute_difference_in_changes_between_members_as_percent_of_their_mean_size": 12.0}, "r²SCAN-D4 against ωB97M-V": {"on_each_member's_sign": {"agree": 13, "disagree": 1, "too_close_to_tell": 5}, "on_each_pair's_order": {"agree": 146, "disagree": 0, "too_close_to_tell": 25}, "mean_difference": 6.61, "mean_absolute_difference_as_percent_of_the_mean_size": 33.5, "mean_absolute_difference_in_changes_between_members_as_percent_of_their_mean_size": 11.9}}}]}